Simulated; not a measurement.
{"property": "segregation of a dopant, solute or vacancy to a planar fault", "host": "InP", "host_structure": "zinc-blende", "fault": "antiphase boundary on (1 1 0)", "guest": "S on a site of P, at a charge of +1", "series": ["Guests on sites of P at the antiphase boundary on (1 1 0) in zinc-blende InP"], "definition": "A segregation energy is that of the cell with the guest at a site, less that with it at the reference, 7.3 Å from the fault's middle. A negative one means that the fault binds the guest. The two elements change places across the boundary, so that as built like atoms bond, as many of each. As the clean fault relaxed, its two sides moved 0.7 Å sideways from the ideal structure's. The cell has a uniform background of opposite charge, and no free carriers. The record is for this charge alone, which needn't be the stable one.", "method": "r²SCAN, with plane waves and PAW, in a fixed periodic cell of 192 sites, in which the faults lie 17 Å apart and the guest 11.8 Å from its images. The learned potential PET-MAD, which knows no charge, relaxed 16 starts, with the guest or its neighbours pushed off each site. r²SCAN relaxed every atom, from each ideal site, shaken and without symmetry. The plane waves faded out smoothly about a cutoff of 360 eV, with Gaussian smearing of 0.01 eV, and energies are taken to zero width. The k-mesh was 2×2×1, shifted off Γ. The DFT code's search for lower electronic states ran on each final structure, and included magnetic ones. HSE06 and PBEsol repeated the main sites as single points on r²SCAN's structures, at 300 and 300 eV. The structures were scaled by 0.995 for PBEsol, which brings the pure host to that functional's own volume. There is no spin–orbit coupling, and no vibration or temperature. Neighbours are listed out to 3.12 Å, or to 1.22 times the nearest one's distance if that is more.", "known_errors": "No segregation energy has been checked against a measurement. Wider or longer cells moved ten guests' energies by 0.003 eV (3%) on average, and at most by 0.019. A search with about three times the starts, and harder shakes, changed one of 32 cases drawn at random by over 0.01 eV: an interstitial H, by 0.08. None of those guests had a lone pair.", "segregation_energy_on_the_site_nearest_the_fault's_middle_eV": {"r2SCAN": 0.614, "HSE06": 0.591, "PBEsol": 0.561}, "agreement": "The methods agree on the sign. They span 0.053, or 9% of their mean size.", "lowest_site_near_the_fault": {"height_ang": -3.2, "segregation_energy_eV": {"r2SCAN": -0.06, "HSE06": -0.06, "PBEsol": -0.056}}, "sites": [{"height_ang": -1.0, "segregation_energy_eV": {"r2SCAN": 0.614, "HSE06": 0.591, "PBEsol": 0.561}, "r2SCAN": {"without_the_guest": {"neighbours_ang": "1 P at 2.219, 2 In at 2.594, 1 In at 2.616", "bader_charge_e": -0.66}, "neighbours_ang": "1 P at 2.193, 2 In at 2.724, 1 In at 2.790", "move_off_the_site_ang": 0.04, "bader_charge_e": -0.85, "gap_on_a_mesh_that_misses_the_band_edges_eV": 1.11}}, {"height_ang": -3.2, "segregation_energy_eV": {"r2SCAN": -0.06, "HSE06": -0.06, "PBEsol": -0.056}, "r2SCAN": {"without_the_guest": {"neighbours_ang": "1 In at 2.545, 3 In at 2.553", "bader_charge_e": -0.98}, "neighbours_ang": "1 In at 2.627, 1 In at 2.642, 2 In at 2.647", "move_off_the_site_ang": 0.03, "bader_charge_e": -1.0, "gap_on_a_mesh_that_misses_the_band_edges_eV": 1.31}}, {"height_ang": -5.18, "segregation_energy_eV": {"r2SCAN": 0.021}, "r2SCAN": {"without_the_guest": {"neighbours_ang": "2 In at 2.558, 1 In at 2.564, 1 In at 2.573", "bader_charge_e": -0.97}, "neighbours_ang": "2 In at 2.650, 1 In at 2.656, 1 In at 2.678", "move_off_the_site_ang": 0.01, "bader_charge_e": -1.0, "gap_on_a_mesh_that_misses_the_band_edges_eV": 1.32}}, {"height_ang": -7.35, "role": "the reference", "stands_at_eV": 0.0, "r2SCAN": {"without_the_guest": {"neighbours_ang": "1 In at 2.551, 3 In at 2.559", "bader_charge_e": -0.97}, "neighbours_ang": "1 In at 2.643, 2 In at 2.652, 1 In at 2.658", "move_off_the_site_ang": 0.01, "bader_charge_e": -1.0, "gap_on_a_mesh_that_misses_the_band_edges_eV": 1.4}}], "clean_fault_r2SCAN": {"energy_mJ_per_m2": 469, "expansion_along_the_normal_ang": 0.007, "volume_for_each_site_ang3": 25.77}, "perfect_crystal_r2SCAN": {"space_group": "F-43m (216)", "unstrained_cell_to_which_the_indices_refer": {"a_ang": 5.907, "b_ang": 5.907, "c_ang": 5.907, "alpha": 90.0, "beta": 90.0, "gamma": 90.0}, "bulk_modulus_at_fixed_shape_and_sites_GPa": 68, "unstrained_gap_eV": 1.03}, "structures_r2SCAN": {"about": "The atoms are those nearest the guest, in Å from it, with z along the fault's normal.", "cell_ang": [[0.0, 11.814, 0.0], [-12.53, 0.0, 0.0], [0.0, 0.0, 33.429]], "at_a_height_of_-1.0_ang": ["S 0.000 0.000 0.000", "P 0.000 0.937 1.983", "In 2.179 -1.634 -0.017", "In -2.179 -1.634 -0.017", "In 0.000 1.627 -2.267", "In -2.105 2.488 1.995", "In 2.105 2.488 1.995", "In 0.000 -0.656 4.093", "P 4.180 -0.010 -0.019", "P -4.180 -0.010 -0.019", "P -2.081 -2.882 -2.225", "P 2.081 -2.882 -2.225", "P 0.000 0.025 -4.230", "P -2.106 3.023 -2.214", "P 2.107 3.023 -2.215", "In 2.073 -3.442 2.057", "In -2.073 -3.443 2.057", "P 4.182 0.946 1.983", "P -4.182 0.946 1.983"], "at_the_reference": ["S 0.000 0.000 0.000", "In 0.000 1.527 2.158", "In 2.166 -1.528 0.077", "In -2.166 -1.528 0.077", "In 0.000 1.533 -2.172", "P 2.077 -2.945 -2.027", "P -2.077 -2.946 -2.027", "P 2.099 2.950 -2.004", "P -2.099 2.950 -2.004", "P 0.000 -0.016 4.152", "P 4.179 0.020 -0.004", "P -4.179 0.020 -0.004", "P 0.000 -0.011 -4.189", "P 2.078 -2.947 2.184", "P -2.078 -2.947 2.184", "P 2.099 2.955 2.162", "P -2.100 2.955 2.162"]}, "run_times": ["r²SCAN relaxation of the perfect crystal, in the DFT code (2 atoms): 7 s on 8 vCPUs (AMD EPYC).", "a search of a boundary's structures on the learned potential PET-MAD (32 atoms): 33 s on 16 vCPUs (Intel Xeon).", "r²SCAN relaxation of a fault, with single points of it and of the perfect crystal, in the DFT code (32 atoms): 157 s on 16 vCPUs (AMD EPYC).", "a search of a guest's sites and forms on the learned potential PET-MAD (192 atoms): 95 s on 16 vCPUs (AMD EPYC).", "r²SCAN runs of the wide cell without a guest, in the DFT code, 2 runs (192 atoms): 11 to 101 s each on 16 vCPUs (AMD EPYC).", "r²SCAN relaxation and single point of a guest at one site, in the DFT code, 4 runs (192 atoms): 320 to 632 s each on 16 vCPUs (AMD EPYC, Intel Xeon).", "HSE06 single points on r²SCAN's structures, in the DFT code (192 atoms): 1,281 s on 32 vCPUs (Intel Xeon).", "PBEsol search for the perfect crystal's volume, in the DFT code (2 atoms): 4 s on 8 vCPUs (AMD EPYC).", "PBEsol single points on r²SCAN's structures, in the DFT code, 3 runs (192 atoms): 193 to 276 s each on 16 vCPUs (Intel Xeon, Intel Xeon 6975P-C)."]}